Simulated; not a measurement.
{"series": "A film of polar (Pca2₁) Hf₀.₅Zr₀.₅O₂ (111), 6 cation planes thick, at the polar bulk's lattice, between two like electrodes, polarised upwards, with one O vacancy in the outermost layer at the top face", "what_changes": "both electrodes", "about": "These values are gathered from the members' own records, and the series may have further members that aren't given here. A pair of members is compared in the methods that have both. The methods disagree on it if two put it in opposite orders, each by more than any stated margin, and it's otherwise too close to tell if one is within that margin. Signs are counted likewise. A percentage is null where the mean size is within the margin. Agreement between methods doesn't show that they're right.", "quantities": [{"quantity": "the energy to make the defect, in eV, against half of O₂", "methods_and_checks": ["Each is a shorted, periodic stack at 0 K, relaxed in r²SCAN+rVV10 in VASP from one domain, with interfaces that the learned potential PET-MAD proposed. The other methods are single points on that structure. The electrodes are strained onto the film, by amounts and in cells that can differ between members. An alloy is one ordered arrangement. A stack with an electrode of pure Fe, Co or Ni has collinear spin, and any other has no spin, even if it's magnetic. A defect can trade electrons with the electrodes, and a charged one is then a sheet of charge, which can cost more than a dilute one would. These energies have no measured values to be checked against. Faces of nearly the same energy can have very different barriers, and the search can miss a lower one. Between HfO₂, Hf₀.₅Zr₀.₅O₂ and ZrO₂ on one electrode, beyond the usual shift between those films, 30% of the barriers differed by over 0.25 eV (14% of their mean), and the worst by 2.5 eV, which can reverse the change on switching. So such a difference may come from the face that was found, and not from the film or electrode."], "members": [{"member": "Ir(111)", "note": "There is one in 45 Å², and the emptied site is 15.5 Å above the bottom cation plane. Its cell has 45 Å², with an electrode strained by up to 2%.", "r²SCAN+rVV10": 3.41, "PBEsol": 3.13, "LDA": 3.58, "RPBE": 2.69}, {"member": "Pt(111)", "note": "There is one in 45 Å², and the emptied site is 15.5 Å above the bottom cation plane. Its cell has 45 Å², with an electrode strained by up to 3%. It has doubts on a distorted electrode.", "r²SCAN+rVV10": 2.88, "PBEsol": 2.59, "LDA": 3.01, "RPBE": 2.11}, {"member": "Rh(111)", "note": "There is one in 45 Å², and the emptied site is 15.5 Å above the bottom cation plane. Its cell has 45 Å², with an electrode strained by up to 3%.", "r²SCAN+rVV10": 3.64, "PBEsol": 3.29, "LDA": 3.7, "RPBE": 2.9}, {"member": "Ru(0001)", "note": "There is one in 45 Å², and the emptied site is 15.5 Å above the bottom cation plane. Its cell has 45 Å², with an electrode strained by up to 3%.", "r²SCAN+rVV10": 4.13, "PBEsol": 3.78, "LDA": 4.21, "RPBE": 3.32}], "agreement": {"margin": 0.05, "all methods": {"on_each_member's_sign": {"agree": 4, "disagree": 0}, "on_each_pair's_order": {"agree": 6, "disagree": 0}}, "PBEsol against r²SCAN+rVV10": {"on_each_member's_sign": {"agree": 4, "disagree": 0}, "on_each_pair's_order": {"agree": 6, "disagree": 0}, "mean_difference": -0.318, "mean_absolute_difference_as_percent_of_the_mean_size": 9.0, "mean_absolute_difference_in_changes_between_members_as_percent_of_their_mean_size": 6.8}, "LDA against r²SCAN+rVV10": {"on_each_member's_sign": {"agree": 4, "disagree": 0}, "on_each_pair's_order": {"agree": 6, "disagree": 0}, "mean_difference": 0.11, "mean_absolute_difference_as_percent_of_the_mean_size": 3.1, "mean_absolute_difference_in_changes_between_members_as_percent_of_their_mean_size": 9.5}, "RPBE against r²SCAN+rVV10": {"on_each_member's_sign": {"agree": 4, "disagree": 0}, "on_each_pair's_order": {"agree": 6, "disagree": 0}, "mean_difference": -0.76, "mean_absolute_difference_as_percent_of_the_mean_size": 21.6, "mean_absolute_difference_in_changes_between_members_as_percent_of_their_mean_size": 7.5}}}]}